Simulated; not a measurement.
{"series": "Adsorption of compounds of C on Si(100)-(2×1), with one OH and one H on each dimer, and every OH on the same side of the row", "what_changes": "the ligands", "about": "These values are gathered from the members' own records, and the series may have further members that aren't given here. A pair of members is compared in the methods that have both. The methods disagree on it if two put it in opposite orders, each by more than any stated margin, and it's otherwise too close to tell if one is within that margin. Signs are counted likewise. A percentage is null where the mean size is within the margin. Agreement between methods doesn't show that they're right.", "quantities": [{"quantity": "adsorption energy, in eV", "methods_and_checks": ["Plane-wave PAW DFT, with one adsorbate in a periodic slab's cell. A learned potential proposed the poses, r²SCAN+rVV10 relaxed the best, and the other functionals took its lowest structure, which they relaxed again on metals and left as it was elsewhere, so another form may be lower in them. Each value is for the lowest structure found in which the adsorbate stays whole, counted from the clean slab and the free adsorbate, and is negative for binding. A member that reacted in every start, or in effect in its lowest structure, is missing. Reactions weren't searched for and no barrier was calculated, so a member with no remark on a lower product may be only metastable too. Members can also differ in their cell, as each one's coverage shows, and unlike surfaces in their slab's thickness and in how fully they're ended."], "members": [{"member": "CH4", "note": "0.8 per nm²; no bond to the surface; counted from a metastable form of the clean slab; its class is unchecked against measurements", "r²SCAN+rVV10": -0.14, "rev-vdW-DF2": -0.12, "RPBE-D3": -0.14, "HSE06-D3": -0.15, "ωB97M-V": -0.15}, {"member": "CH3F", "note": "0.8 per nm²; hydrogen-bonded; counted from a metastable form of the clean slab; its class is unchecked against measurements", "r²SCAN+rVV10": -0.34, "rev-vdW-DF2": -0.31, "RPBE-D3": -0.27, "HSE06-D3": -0.31, "ωB97M-V": -0.33}, {"member": "CH2F2", "note": "0.8 per nm²; hydrogen-bonded; counted from a metastable form of the clean slab; its class is unchecked against measurements", "r²SCAN+rVV10": -0.35, "rev-vdW-DF2": -0.28, "RPBE-D3": -0.21, "HSE06-D3": -0.26, "ωB97M-V": -0.36}, {"member": "CHF3", "note": "0.8 per nm²; hydrogen-bonded; counted from a metastable form of the clean slab; its class is unchecked against measurements", "r²SCAN+rVV10": -0.33, "rev-vdW-DF2": -0.26, "RPBE-D3": -0.18, "HSE06-D3": -0.23, "ωB97M-V": -0.33}, {"member": "CF4", "note": "0.8 per nm²; hydrogen-bonded; counted from a metastable form of the clean slab; its class is unchecked against measurements", "r²SCAN+rVV10": -0.23, "rev-vdW-DF2": -0.16, "RPBE-D3": -0.09, "HSE06-D3": -0.14, "ωB97M-V": -0.23}], "agreement": {"margin": 0.05, "all methods": {"on_each_member's_sign": {"agree": 5, "disagree": 0}, "on_each_pair's_order": {"agree": 5, "disagree": 0, "too_close_to_tell": 5}}, "rev-vdW-DF2 against r²SCAN+rVV10": {"on_each_member's_sign": {"agree": 5, "disagree": 0}, "on_each_pair's_order": {"agree": 6, "disagree": 0, "too_close_to_tell": 4}, "mean_difference": 0.052, "mean_absolute_difference_as_percent_of_the_mean_size": 18.7, "mean_absolute_difference_in_changes_between_members_as_percent_of_their_mean_size": 26.4}, "RPBE-D3 against r²SCAN+rVV10": {"on_each_member's_sign": {"agree": 5, "disagree": 0}, "on_each_pair's_order": {"agree": 5, "disagree": 0, "too_close_to_tell": 5}, "mean_difference": 0.1, "mean_absolute_difference_as_percent_of_the_mean_size": 36.0, "mean_absolute_difference_in_changes_between_members_as_percent_of_their_mean_size": 69.8}, "HSE06-D3 against r²SCAN+rVV10": {"on_each_member's_sign": {"agree": 5, "disagree": 0}, "on_each_pair's_order": {"agree": 6, "disagree": 0, "too_close_to_tell": 4}, "mean_difference": 0.06, "mean_absolute_difference_as_percent_of_the_mean_size": 23.0, "mean_absolute_difference_in_changes_between_members_as_percent_of_their_mean_size": 52.8}, "ωB97M-V against r²SCAN+rVV10": {"on_each_member's_sign": {"agree": 5, "disagree": 0}, "on_each_pair's_order": {"agree": 7, "disagree": 0, "too_close_to_tell": 3}, "mean_difference": -0.002, "mean_absolute_difference_as_percent_of_the_mean_size": 2.2, "mean_absolute_difference_in_changes_between_members_as_percent_of_their_mean_size": 9.4}}}]}